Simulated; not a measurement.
{"formula": "Ca7H12Br2", "space_group": "P-6", "property": "effective masses", "method": {"name": "r²SCAN without spin–orbit coupling or phonons, as the bare bands' conductivity masses, averaged over each edge's carriers at 300 K", "program": "The DFT code and BoltzTraP2 26.3.1"}, "notes": ["A carrier's mass is the harmonic mean over directions.", "The distance to the next band is the least at one k-point, among the states within 0.1 eV of the edge.", "Coordinates of k are in the reciprocal axes of the conventional cell.", "The remaining notes are on the crystal's structure and ground state.", "The gap in r²SCAN is typically 20 to 30% too narrow, by our tests."], "caution": "Some of these results are doubtful; see the notes after them.", "structure": {"cell": {"a": 9.412, "c": 3.733}, "sites": [["Ca", "1a", 0, 0, 0], ["Ca", "3j", 0.4062, 0.0973, 0], ["Ca", "3k", 0.1071, 0.7179, 0.5], ["H", "3j", 0.1187, 0.2726, 0], ["H", "3j", 0.4213, 0.362, 0], ["H", "3k", 0.0481, 0.4375, 0.5], ["H", "3k", 0.2123, 0.1108, 0.5], ["Br", "1c", "1/3", "2/3", 0], ["Br", "1f", "2/3", "1/3", 0.5]], "relaxed_in": "r²SCAN", "starting_structure": "a guess, made by putting other elements into another crystal's structure, and relaxing or resizing it with learned potentials"}, "values": {"electron_mass_mₑ": 3.4, "electron_masses_by_direction_mₑ": {"in the ab plane": 4.0, "along c": 2.6}, "electron_density_of_states_mass_mₑ": 4.1, "effective_density_of_conduction_states_at_300_K_per_cm3": 2.1e+20, "conduction_bottom_at": "H", "distance_to_the_next_conduction_band_eV": 0.09, "hole_mass_mₑ": 3.7, "hole_masses_by_direction_mₑ": {"in the ab plane": 11, "along c": 1.6}, "hole_density_of_states_mass_mₑ": 8.3, "effective_density_of_valence_states_at_300_K_per_cm3": 6e+20, "valence_top_at": "near k = (0.4, 0, 0)", "distance_to_the_next_valence_band_eV": 0.0}, "ground_state": {"method": "r²SCAN", "program": "dft", "energy_above_hull_meV_per_atom": 7, "magnetic_order": "none"}, "notes_on_the_results": {"on_the_method": {"known_error": "We have no test on bands as narrow as its electrons' and holes', whose masses depend strongly on the functional, and whose real carriers often hop as small polarons."}}, "run_times": {"this_property": ["r²SCAN single point with band energies, 5 runs (21 atoms, 54 k-points): from 8 s (bands at 30 k-points) to 49 s (bands at 320 k-points) on 16 vCPUs (Intel Xeon), summing to 2.5 min.", "r²SCAN single point with band energies (21 atoms, 54 k-points, bands at 1 k-point): 29 s on 4 vCPUs (Intel Xeon).", "BoltzTraP2, band interpolation and Boltzmann transport (21 atoms, 7 bands, 266 irreducible k-points): 4 s on 4 vCPUs (AMD EPYC).", "Together these used 42 vCPU-minutes."]}}